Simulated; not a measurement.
{"formula": "Ra(BF4)Cl", "space_group": "Pmn2_1", "property": "Bader charges", "method": {"name": "r²SCAN, with Bader's analysis of the density", "program": "our DFT code", "known_error": "In our tests on over 100 crystals, our DFT code's and VASP's mean charges of an element differed by 0.01 e in the median, and by about 0.3 e at most, in perchlorates, where our DFT code's match a calculation with all the electrons."}, "notes": ["A Bader charge is not an oxidation state: in a salt it's usually smaller, and in an alloy it also counts how the atoms share the space.", "Our own script averages the atoms' charges, and gives any maximum of the density on a bond between two like atoms of a non-metal or metalloid to those atoms.", "The values leave out spin–orbit coupling.", "The remaining notes are on the crystal's structure and ground state.", "Nearly all the compounds of Ra from which the hull is built are copies of like elements' compounds, so a missing competing phase is likelier than usual.", "The gap of a halide in r²SCAN is typically 25 to 35% too narrow, by our tests."], "values": {"mean_charges_e": {"Ra": 1.75, "B": 2.52, "Cl": -0.81, "F": -0.87}, "mean_basin_volumes_Å3": {"Ra": 28.0, "B": 1.0, "Cl": 31.3, "F": 15.7}}, "structure": {"cell": {"a": 5.338, "b": 9.584, "c": 4.824}, "sites": [["Ra", "2a", 0, 0.2043, 0], ["B", "2a", 0, 0.6335, 0.0835], ["Cl", "2a", 0, 0.9801, 0.499], ["F", "2a", 0, 0.4956, -0.0035], ["F", "2a", 0, 0.6428, 0.3734], ["F", "4b", 0.2164, 0.7018, 0.984]], "relaxed_in": "r²SCAN", "starting_structure": "a guess, made by putting other elements into another crystal's structure, with its cell estimated from like compounds, by learned potentials and a fit to DFT's volumes"}, "ground_state": {"method": "r²SCAN", "program": "our DFT code", "energy_above_hull_meV_per_atom": 0, "magnetic_order": "none"}, "run_times": {"this_property": ["Our DFT code, r²SCAN single point with Bader charges (14 atoms, 180 k-points): 61 s on 4 vCPUs (Intel Xeon)."]}}